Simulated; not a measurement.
{"material": "I-43d Bi₄Si₃O₁₂(110) on R-3c IrF₃(10-14)", "family": "junctions of semiconductors and insulators", "design": {"substrate": "IrF3", "film": "Bi4Si3O12", "fit": 1}, "method": "One abrupt interface between two stoichiometric slabs in vacuum, at 0 K, with the film strained to the substrate. Indices are on the axes of each space group's standard setting. Each crystal was relaxed beforehand in r²SCAN+rVV10 in VASP. The learned potential PET-MAD ranked its faces and endings, and with D3 chose the arrangement, and but for magnetic metals and some other magnets set the film's thinning and inner displacements and each slab's far face, which DFT holds as they are. r²SCAN+rVV10 in our DFT code (PAW, 480 eV, dipole correction) relaxed up to 6 Å on each side of the interface, and the same atoms of each slab alone, for up to three pairs of endings. The values are those of the pair with the highest work of separation less the cost of its two cuts, which is the potential's less what the bare slabs gain in DFT. That pair's bare substrate is then looked up in a table, made once beforehand, of the slabs that this library's calculations relaxed for the same cut of that face. The lowest in the same cell and on the same k-mesh is taken, unless one on another mesh, or in a smaller cell that tiles this one, is clearly lower. Any with more paired anions is passed over. The table's slab is run as it stands, in this cell and on this k-mesh, and here it's 0.19 J/m² lower than the search's own. So the work of separation, the substrate's bare levels and the dipole are that slab's. The bare film is the search's own, and may not be its lowest. The field that carries the joined cell's band edges to the interface is still fitted with the search's own slab. Band edges are those of the unstrained bulk crystals in HSE06, plus any spin–orbit shift, lined up by the atoms' potentials in each slab's middle, and followed to the interface along any field there. The spin–orbit shifts of Bi₄Si₃O₁₂ are HSE06's own, on that build. They're how far the whole zone's edges move, against the mean potential, when the coupling is turned on. The spin–orbit shifts of IrF₃ are from r²SCAN in VASP.", "check_against_measurements": {"summary": "The valence offsets were compared with published measurements on 103 pairs, whatever face was measured, and the conduction offsets on 40, many of them derived from measured gaps. They were 0.91 and 0.93 eV off (root mean square). Half of the valence offsets were within 0.38 eV, but 19 missed by over 1 eV, and the worst by 3.9 eV. Sorted afterwards, those with a face that is said to be made neutral by a partly filled plane, or with a warning of a field, did no better than predicting no change, and those with a gap of over 6 eV were about 1.2 eV off. The work and the dipole are unchecked. About a fifth of the library was added after this comparison: most of its magnets, ordered alloys and semimetals, every crystal of over 24 atoms, and those with Pr, Nd or a noble gas.", "properties": {"valence offset": {"bar": "missed, with a mean error in a change of 0.92 eV, against a bar of 0.35 and 1.76 for predicting no change", "least_change_taken_as_resolved": "0.95 eV"}, "conduction offset": {"bar": "missed, with a mean error in a change of 0.70 eV, against a bar of 0.35 and 1.42 for predicting no change", "least_change_taken_as_resolved": "0.95 eV"}}}, "known_limit": "Our DFT code often warns that a k-mesh, which is shifted off Γ, lacks the crystal's symmetry. For 107 bulk crystals with that warning, the HSE06 gaps were within 0.1 eV of VASP's. Its effect on the slabs is untested.", "warnings": ["Only those faces of Bi₄Si₃O₁₂ that have small cells were tried, so it may have one of lower energy.", "Nothing tests how far the two crystals would react in time, or whether this interface could be grown. Other faces, endings or oxygen contents can give very different values."], "caution": "Some of these results are doubtful; see the notes after them.", "substrate": {"formula": "IrF3", "space_group": "R-3c", "lattice_lengths_A": [4.888, 4.888, 13.604], "face": "(10-14)", "cells_in_the_ending": 1, "outer_planes_before_relaxing": "F₂, Ir₂F₂ at 1.8 Å, F₂ at 2.7 Å", "on_the_relaxed_bare_face": "each element's outermost atom lies at a depth of 0.0 Å for F and 1.8 Å for Ir", "hse06_gap_eV": 3.23, "r2scan_rvv10_gap_without_spin_orbit_coupling_eV": 1.74, "spin_orbit_coupling_included": true, "bare_ionisation_energy_eV": 8.38, "bare_electron_affinity_eV": 5.15}, "film": {"formula": "Bi4Si3O12", "space_group": "I-43d", "lattice_lengths_A": [10.239, 10.239, 10.239], "face": "(110)", "cells_in_the_ending": 1, "outer_planes_before_relaxing": "O, Bi at 0.6 Å, O at 1.1 Å, BiSiO₂ at 1.7 Å (the cut goes through a plane of Bi₂, and leaves it partly filled, with Bi)", "on_the_relaxed_bare_face": "each element's outermost atom lies at a depth of 0.0 Å for O, 0.6 Å for Bi and 1.2 Å for Si", "note": "The lattice lengths are the unstrained crystal's, and the bare levels the strained film's.", "hse06_gap_eV": 4.69, "r2scan_rvv10_gap_without_spin_orbit_coupling_eV": 4.54, "spin_orbit_coupling_included": true, "bare_ionisation_energy_eV": 7.14, "bare_electron_affinity_eV": 2.44}, "fit": "1 cell of Bi₄Si₃O₁₂(110) on 2 of IrF₃(10-14), with [1-11] along [3-2-1-1], in 70.8 Å² and 207 atoms; the film is strained by +0.0% and −4.5% in the plane and +1.4% along its normal", "values": {"valence_offset_eV": -1.19, "conduction_offset_eV": 0.27, "work_of_separation_J_per_m2": 1.85, "shortest_distance_across_A": 1.98, "interface_dipole_eV": -2.43, "alignment": "straddling (type I), with the lower conduction edge in IrF₃ and the higher valence edge in IrF₃"}, "standard_errors": {}, "definitions": {"valence_offset_eV": "The film's valence edge less the substrate's.", "conduction_offset_eV": "The film's conduction edge less the substrate's.", "work_of_separation_J_per_m2": "The energy to part the interface into two relaxed slabs, with the film still strained.", "shortest_distance_across_A": "The shortest distance between an atom of the substrate and one of the film.", "interface_dipole_eV": "How far joining raises the film's levels against the substrate's, from where a common vacuum level puts them."}, "search": ["the learned potential PET-MAD, with D3's dispersion, relaxed 64 placings of 3 pairs of endings, and has a work of separation of 2.09 J/m² for this one, against its own bare slabs", "IrF₃ ends, before relaxing and in one cell of its face, in F₂, Ir₂F₂ at 1.8 Å, F₂ at 2.7 Å", "Bi₄Si₃O₁₂ ends, before relaxing and in one cell of its face, in O, Bi at 0.6 Å, O at 1.1 Å, BiSiO₂ at 1.7 Å (the cut goes through a plane of Bi₂, and leaves it partly filled, with Bi)"], "other_endings": ["with IrF₃ ending in F₂, Ir₂F₂ at 0.9 Å, F₂ at 1.7 Å, F₂ at 2.7 Å, the search's own cells rank 0.40 J/m² behind in the same DFT, and that pair was taken no further", "with IrF₃ ending in F, F at 0.9 Å, Ir₂F₂ at 1.8 Å, F₂ at 2.7 Å (the cut goes through a plane of F₂, and leaves it partly filled, with F), the search's own cells rank 1.08 J/m² behind in the same DFT, and that pair was taken no further"], "bonding": "shortest distance across 1.98 Å (O–Ir, the film's atom first); contacts within 1.17 times their covalent radii and 0.7 Å of both atoms' shortest: O–Ir 4.2 per nm² at 1.98–2.04 Å, Bi–F 1.4 per nm² at 2.40 Å", "structure": {"cell_A": [[4.888, 7.24, 0.0], [-4.888, 7.24, 0.0], [0.0, 0.0, 51.2]], "symbols": "F F Ir Ir F F F F F F Ir Ir F F F F F F Ir Ir F F F F F F Ir Ir F F F F F F Ir Ir F F F F F F Ir Ir F F F F F F Ir Ir F F F F F F Ir Ir F F F F F F Ir Ir F F F F F F Ir Ir F F F F F F Ir Ir F F F F F F Ir Ir F F F F F F Ir Ir F F F F F F Ir Ir F F F F O Bi O Si O O Bi O O Si O O Bi O O Si O O Bi Bi O O Si O O Bi O O Si O O Bi O O Si O O Bi Bi O O Si O O Bi O O Si O O Bi O O Si O O Bi Bi O O Si O O Bi O O Si O O Bi O O Si O O Bi Bi O O Si O O Bi O O Si O O Bi O O Si O Bi O", "substrate_atoms": 112, "positions_from_the_learned_potential_A": [[0.38, 5.36, 6.53], [-0.42, 8.98, 6.54], [-0.01, 12.8, 8.36], [-0.0, 9.19, 8.36], [-4.0, 7.39, 8.31], [-0.91, 11.0, 8.32], [-1.59, 8.51, 9.36], [1.6, 4.9, 9.36], [-0.8, 13.23, 10.24], [0.8, 2.37, 10.24], [-2.44, 8.91, 11.15], [2.44, 5.29, 11.15], [-1.58, 10.72, 11.14], [1.58, 7.1, 11.13], [0.8, 4.52, 12.02], [-0.8, 8.14, 12.02], [-3.23, 9.26, 12.96], [3.23, 5.64, 12.96], [-0.0, 12.14, 13.82], [-0.0, 8.52, 13.82], [0.87, 6.71, 13.82], [-0.87, 10.33, 13.82], [-1.65, 7.78, 14.67], [1.65, 4.16, 14.67], [-0.79, 12.56, 15.61], [0.79, 1.7, 15.61], [-2.44, 8.2, 16.47], [2.44, 4.58, 16.47], [-1.58, 10.01, 16.47], [1.58, 6.39, 16.47], [0.79, 3.84, 17.33], [-0.79, 7.46, 17.33], [-3.23, 8.62, 18.26], [3.23, 5.0, 18.26], [-0.0, 11.5, 19.12], [-0.0, 7.88, 19.12], [0.87, 6.07, 19.12], [-0.87, 9.69, 19.12], [3.23, 7.14, 19.98], [1.65, 3.52, 19.98], [-0.79, 11.87, 20.93], [-4.07, 8.25, 20.92], [-2.41, 7.53, 21.81], [2.45, 3.89, 21.8], [-1.56, 9.33, 21.81], [1.59, 5.7, 21.79], [0.74, 3.25, 22.65], [4.04, 6.68, 22.67], [-3.25, 7.98, 23.56], [-1.61, 11.4, 23.62], [0.07, 3.48, 24.55], [-0.0, 14.39, 24.43], [0.93, 5.29, 24.5], [-0.75, 8.91, 24.64], [-0.56, 10.83, 26.41], [-4.0, 7.76, 26.11], [0.38, 12.6, 6.53], [-0.42, 1.74, 6.54], [-0.01, 5.56, 8.36], [-0.0, 1.95, 8.36], [0.89, 7.39, 8.31], [-0.91, 3.76, 8.32], [3.29, 8.51, 9.36], [-3.29, 4.9, 9.36], [-0.8, 5.99, 10.24], [0.8, 9.61, 10.24], [2.45, 8.91, 11.15], [-2.45, 5.29, 11.15], [-1.58, 3.48, 11.14], [-3.31, 7.1, 11.13], [0.8, 11.76, 12.02], [4.09, 8.14, 12.02], [1.65, 9.26, 12.96], [-1.65, 5.64, 12.96], [-0.0, 4.9, 13.82], [-0.0, 1.28, 13.82], [-4.02, 6.71, 13.82], [-0.87, 3.09, 13.82], [3.23, 7.78, 14.67], [1.65, 11.4, 14.67], [-0.79, 5.32, 15.61], [0.79, 8.94, 15.61], [2.44, 8.2, 16.47], [-2.44, 4.58, 16.47], [-1.58, 2.77, 16.47], [-3.31, 6.39, 16.47], [0.79, 11.08, 17.33], [4.1, 7.46, 17.33], [1.65, 8.62, 18.26], [-1.65, 5.0, 18.26], [-0.0, 4.26, 19.12], [-0.0, 0.64, 19.12], [-4.02, 6.07, 19.12], [-0.87, 2.45, 19.12], [-1.65, 7.14, 19.98], [1.65, 10.76, 19.98], [-0.83, 4.68, 20.91], [0.81, 8.29, 20.92], [2.45, 7.52, 21.79], [-2.47, 3.92, 21.78], [3.29, 9.34, 21.78], [-3.3, 5.73, 21.81], [0.79, 10.4, 22.67], [-0.77, 6.82, 22.77], [1.72, 7.91, 23.61], [-1.74, 4.29, 23.55], [0.1, 10.71, 24.52], [0.13, 7.1, 24.58], [0.9, 12.57, 24.5], [-0.85, 1.7, 24.46], [1.58, 9.97, 25.61], [-1.41, 6.41, 25.43], [-1.82, 9.37, 44.67], [1.89, 4.14, 44.04], [-0.14, 4.44, 43.8], [-2.44, 8.51, 43.45], [-3.33, 7.19, 43.64], [1.45, 2.46, 42.83], [0.76, 9.24, 43.15], [2.64, 10.24, 43.17], [3.97, 7.09, 42.11], [-1.14, 4.0, 42.6], [-1.27, 8.25, 42.33], [-1.81, 5.4, 42.07], [-3.99, 5.92, 42.13], [2.24, 4.97, 42.01], [1.3, 7.41, 42.24], [2.55, 6.54, 41.61], [0.56, 10.24, 41.27], [-0.49, 3.43, 41.2], [1.54, 3.03, 40.59], [-0.74, 6.86, 40.73], [-2.98, 6.98, 40.28], [2.43, 6.8, 40.0], [-0.17, 10.22, 39.81], [-1.27, 11.39, 39.7], [-0.89, 8.78, 39.54], [2.99, 9.27, 39.54], [0.22, 1.47, 39.36], [1.02, 4.51, 39.04], [-3.82, 7.41, 38.9], [1.0, 10.39, 38.7], [0.22, 13.35, 38.45], [3.01, 5.64, 38.23], [-0.8, 6.2, 38.2], [-1.33, 3.61, 38.16], [-0.17, 4.72, 37.98], [2.87, 8.12, 37.63], [-3.01, 7.9, 37.57], [-0.92, 8.1, 37.07], [1.53, 11.72, 37.04], [-0.56, 11.52, 36.53], [0.43, 4.5, 36.47], [2.27, 8.34, 36.13], [1.1, 7.23, 35.95], [1.64, 9.82, 35.91], [0.56, 2.02, 35.88], [-2.23, 9.73, 35.66], [-1.44, 6.78, 35.41], [-1.4, 11.06, 35.22], [3.43, 8.15, 35.02], [2.64, 5.12, 34.77], [0.56, 5.62, 34.57], [-3.17, 5.03, 34.53], [-3.81, 7.61, 34.52], [-2.61, 6.55, 34.3], [0.41, 3.15, 33.97], [-0.56, 10.64, 33.88], [1.53, 10.4, 33.4], [3.97, 6.77, 33.37], [1.89, 7.02, 32.88], [-2.03, 6.77, 32.8], [-0.17, 2.92, 32.46], [-1.37, 3.99, 32.25], [-0.73, 1.41, 32.24], [-1.88, 9.24, 32.2], [0.2, 8.74, 32.0], [0.99, 11.75, 31.73], [1.05, 7.46, 31.53], [0.99, 3.17, 31.36], [0.24, 6.1, 31.11], [-1.87, 5.63, 30.89], [4.05, 6.13, 30.77], [-1.38, 10.83, 30.83], [-0.18, 11.89, 30.61], [-1.95, 8.08, 30.42], [1.82, 7.93, 30.16], [3.92, 8.1, 29.68], [1.55, 4.51, 29.71], [-0.5, 4.27, 29.13], [0.41, 11.59, 29.12], [-2.48, 8.3, 28.91], [-3.62, 7.13, 28.81], [1.63, 2.49, 28.65], [0.78, 9.0, 27.78], [2.91, 9.61, 28.19], [3.28, 6.89, 27.98], [-1.25, 3.77, 27.78], [-1.31, 8.2, 27.82], [-2.25, 4.92, 27.35], [0.72, 12.88, 27.4], [2.01, 4.84, 27.13], [1.16, 7.29, 26.35], [2.5, 6.32, 26.68], [-0.23, 3.41, 26.54], [-2.95, 10.06, 26.35], [3.43, 6.25, 25.38]], "relaxed_positions_A": [[0.38, 5.36, 6.53], [-0.42, 8.98, 6.54], [-0.01, 12.8, 8.36], [-0.0, 9.19, 8.36], [-4.0, 7.39, 8.31], [-0.91, 11.0, 8.32], [-1.59, 8.51, 9.36], [1.6, 4.9, 9.36], [-0.8, 13.23, 10.24], [0.8, 2.37, 10.24], [-2.44, 8.91, 11.15], [2.44, 5.29, 11.15], [-1.58, 10.72, 11.14], [1.58, 7.1, 11.13], [0.8, 4.52, 12.02], [-0.8, 8.14, 12.02], [-3.23, 9.26, 12.96], [3.23, 5.64, 12.96], [0.0, 12.14, 13.82], [0.0, 8.52, 13.82], [0.87, 6.71, 13.82], [-0.87, 10.33, 13.82], [-1.65, 7.78, 14.67], [1.65, 4.16, 14.67], [-0.79, 12.56, 15.61], [0.79, 1.7, 15.61], [-2.44, 8.2, 16.47], [2.44, 4.58, 16.47], [-1.58, 10.01, 16.47], [1.58, 6.39, 16.47], [0.79, 3.84, 17.33], [-0.79, 7.46, 17.33], [-3.23, 8.62, 18.26], [3.23, 5.0, 18.26], [0.0, 11.5, 19.12], [0.0, 7.88, 19.12], [0.87, 6.07, 19.12], [-0.87, 9.69, 19.12], [3.23, 7.14, 19.98], [1.65, 3.52, 19.98], [-0.77, 11.88, 20.93], [-4.12, 8.28, 20.92], [-2.45, 7.55, 21.77], [2.45, 3.91, 21.77], [-1.58, 9.34, 21.78], [1.58, 5.72, 21.76], [0.72, 3.24, 22.55], [4.05, 6.68, 22.66], [-3.31, 8.04, 23.52], [-1.6, 11.46, 23.59], [0.05, 3.51, 24.45], [-0.04, 14.44, 24.42], [0.91, 5.32, 24.37], [-0.84, 8.93, 24.54], [-0.68, 10.85, 26.34], [-4.1, 7.86, 26.13], [0.38, 12.6, 6.53], [-0.42, 1.74, 6.54], [-0.01, 5.56, 8.36], [-0.0, 1.95, 8.36], [0.89, 7.39, 8.31], [-0.91, 3.76, 8.32], [3.29, 8.51, 9.36], [-3.29, 4.9, 9.36], [-0.8, 5.99, 10.24], [0.8, 9.61, 10.24], [2.45, 8.91, 11.15], [-2.45, 5.29, 11.15], [-1.58, 3.48, 11.14], [-3.31, 7.1, 11.13], [0.8, 11.76, 12.02], [4.09, 8.14, 12.02], [1.65, 9.26, 12.96], [-1.65, 5.64, 12.96], [0.0, 4.9, 13.82], [0.0, 1.28, 13.82], [-4.02, 6.71, 13.82], [-0.87, 3.09, 13.82], [3.23, 7.78, 14.67], [1.65, 11.4, 14.67], [-0.79, 5.32, 15.61], [0.79, 8.94, 15.61], [2.44, 8.2, 16.47], [-2.44, 4.58, 16.47], [-1.58, 2.77, 16.47], [-3.31, 6.39, 16.47], [0.79, 11.08, 17.33], [4.1, 7.46, 17.33], [1.65, 8.62, 18.26], [-1.65, 5.0, 18.26], [0.0, 4.26, 19.12], [0.0, 0.64, 19.12], [-4.02, 6.07, 19.12], [-0.87, 2.45, 19.12], [-1.65, 7.14, 19.98], [1.65, 10.76, 19.98], [-0.81, 4.69, 20.91], [0.82, 8.31, 20.91], [2.45, 7.52, 21.78], [-2.44, 3.91, 21.79], [3.31, 9.34, 21.77], [-3.3, 5.72, 21.79], [0.81, 10.41, 22.66], [-0.79, 6.83, 22.6], [1.69, 7.93, 23.58], [-1.69, 4.25, 23.59], [0.07, 10.72, 24.5], [0.02, 7.12, 24.43], [0.86, 12.59, 24.51], [-0.91, 1.74, 24.43], [1.51, 9.94, 25.66], [-1.58, 6.45, 25.19], [-1.98, 9.54, 44.6], [1.73, 4.31, 43.97], [-0.3, 4.61, 43.73], [-2.6, 8.68, 43.38], [-3.49, 7.36, 43.57], [1.29, 2.63, 42.76], [0.6, 9.41, 43.08], [2.48, 10.41, 43.1], [3.81, 7.26, 42.04], [-1.3, 4.17, 42.53], [-1.43, 8.42, 42.26], [-1.97, 5.57, 42.0], [-4.15, 6.09, 42.06], [2.08, 5.14, 41.94], [1.14, 7.58, 42.17], [2.39, 6.72, 41.54], [0.4, 10.41, 41.2], [-0.65, 3.6, 41.13], [1.38, 3.2, 40.52], [-0.9, 7.03, 40.66], [-3.14, 7.15, 40.21], [2.26, 6.97, 39.93], [-0.33, 10.39, 39.74], [-1.44, 11.56, 39.63], [-1.05, 8.95, 39.47], [2.83, 9.44, 39.47], [0.06, 1.64, 39.28], [0.86, 4.68, 38.97], [-3.98, 7.58, 38.83], [0.84, 10.56, 38.63], [0.06, 13.53, 38.38], [2.85, 5.81, 38.16], [-0.96, 6.37, 38.13], [-1.49, 3.78, 38.09], [-0.33, 4.89, 37.9], [2.71, 8.29, 37.56], [-3.17, 8.07, 37.5], [-1.08, 8.27, 37.0], [1.37, 11.89, 36.96], [-0.72, 11.69, 36.46], [0.27, 4.67, 36.4], [2.11, 8.51, 36.06], [0.94, 7.4, 35.88], [1.48, 9.99, 35.84], [0.4, 2.19, 35.81], [-2.39, 9.9, 35.58], [-1.61, 6.95, 35.34], [-1.56, 11.23, 35.14], [3.27, 8.32, 34.94], [2.48, 5.3, 34.7], [0.4, 5.79, 34.5], [-3.33, 5.21, 34.46], [-3.98, 7.78, 34.45], [-2.77, 6.72, 34.23], [0.25, 3.32, 33.9], [-0.72, 10.81, 33.81], [1.37, 10.57, 33.33], [3.81, 6.94, 33.3], [1.72, 7.19, 32.81], [-2.19, 6.94, 32.73], [-0.33, 3.09, 32.39], [-1.53, 4.16, 32.18], [-0.89, 1.58, 32.16], [-2.04, 9.41, 32.13], [0.04, 8.92, 31.93], [0.8, 11.98, 31.74], [0.9, 7.64, 31.47], [0.79, 3.31, 31.25], [0.09, 6.29, 31.03], [-2.04, 5.81, 30.82], [3.89, 6.29, 30.63], [-1.55, 11.03, 30.82], [-0.32, 12.04, 30.56], [-2.01, 8.3, 30.26], [1.74, 8.16, 30.18], [3.83, 8.28, 29.69], [1.36, 4.74, 29.66], [-0.65, 4.73, 28.93], [0.36, 11.7, 29.13], [-2.7, 8.49, 28.81], [-3.78, 7.26, 28.79], [1.31, 2.65, 28.58], [0.98, 8.92, 27.76], [2.79, 9.96, 28.25], [2.71, 7.36, 27.87], [-1.39, 4.05, 27.63], [-1.69, 8.63, 27.55], [-2.47, 5.09, 27.11], [0.52, 12.96, 27.38], [2.06, 4.93, 27.22], [0.92, 7.23, 26.2], [2.31, 6.41, 26.58], [-0.35, 3.62, 26.45], [-2.99, 10.14, 26.43], [3.37, 6.32, 25.41]], "largest_force_eV_per_A": 0.07}, "notes_on_the_results": {"warnings": ["Alone, the slab of IrF₃ has states deep in its gap, as a face that isn't fully reconstructed does. Its bare levels, the dipole and the work may therefore be far from a real surface's, and so may the line-up where the crystals hardly bond.", "Bi₄Si₃O₁₂'s bare levels, and so the dipole, are those of its partly filled plane, and may be far from a real surface's. So may the line-up, where the crystals hardly bond.", "The joined cell has next to no gap in r²SCAN, so the offsets depend on how the states there are filled.", "The joined cell has rearranged, moving an atom of F in IrF₃ by 3.0 Å, and another search could end elsewhere.", "Alone, the slab of IrF₃ has rearranged, moving an atom of F by 1.8 Å. Its bare levels are that slab's, and the work is measured against it.", "Alone, the slab of Bi₄Si₃O₁₂ has rearranged, moving an atom of O by 1.3 Å. Its bare levels are that slab's, and the work is measured against it.", "The method joins the film to the table's slab again only where under 0.5 J/m² of work is left, so this joined cell is the search's own, and may not be the lowest. A lower one would have a higher work, and could have another line-up and dipole.", "The comparison with measurements had each search's own bare slabs and joined cell, so it doesn't test a work that is found this way.", "The comparison with measurements had no search of the whole zone, and took every spin–orbit shift from r²SCAN, so it doesn't test how the edges of Bi₄Si₃O₁₂ are found here."]}, "run_times": ["structure search with the learned potential PET-MAD and D3 (207 atoms): 924 s on 16 vCPUs (AMD EPYC).", "r²SCAN+rVV10 potentials and edges of a bulk crystal in our DFT code, 2 runs (8 to 38 atoms): 5 to 25 s each on 16 vCPUs (AMD EPYC).", "HSE06 band edges of a bulk crystal in our DFT code (8 atoms): 9 s on 16 vCPUs (AMD EPYC).", "HSE06 band edges of a bulk crystal in our DFT code (38 atoms): 42 s on 60 vCPUs (AMD EPYC).", "r²SCAN+rVV10 relaxation of a slab in our DFT code, 7 runs (95 to 207 atoms): 75 to 2,061 s each on 16 vCPUs (Intel Xeon).", "r²SCAN+rVV10 single point of a slab in our DFT code, 3 runs (207 atoms): 292 to 449 s each on 60 vCPUs (Intel Xeon).", "r²SCAN+rVV10 single point of a slab in our DFT code, 4 runs (95 to 112 atoms): 105 to 211 s each on 16 vCPUs (Intel Xeon).", "r²SCAN+rVV10 single point of the table's slab in our DFT code (112 atoms): 118 s on 16 vCPUs (AMD EPYC).", "HSE06 band edges of IrF₃, at listed points and over the zone, in our DFT code (8 atoms): 14 s on 16 vCPUs (Intel Xeon).", "HSE06 band edges of Bi₄Si₃O₁₂, at listed points and over the zone, in our DFT code (38 atoms): 83 s on 16 vCPUs (Intel Xeon).", "HSE06 band edges of Bi₄Si₃O₁₂ over the zone, without and with spin–orbit coupling, each started from r²SCAN, in our DFT code (38 atoms): 3,776 s on 16 vCPUs (Intel Xeon)."]}